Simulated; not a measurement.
{"material": "I4/mmm Bi₂O₂Te(103) on Fm-3m NaBr(100)", "family": "junctions of semiconductors and insulators", "design": {"substrate": "NaBr", "film": "Bi2O2Te", "fit": 1}, "method": "One abrupt interface between two stoichiometric slabs in vacuum, at 0 K, with the film strained to the substrate. Indices are on the axes of each space group's standard setting. Each crystal was relaxed beforehand in r²SCAN+rVV10 in VASP. The learned potential PET-MAD ranked its faces and endings, and with D3 chose the arrangement, and but for magnetic metals and some other magnets set the film's thinning and inner displacements and each slab's far face, which DFT holds as they are. r²SCAN+rVV10 in our DFT code (PAW, 480 eV, dipole correction) relaxed up to 6 Å on each side of the interface, and the same atoms of each slab alone, for up to three pairs of endings. The values are those of the pair with the highest work of separation less the cost of its two cuts, which is the potential's less what the bare slabs gain in DFT. Band edges are those of the unstrained bulk crystals in HSE06, plus any spin–orbit shift, lined up by the atoms' potentials in each slab's middle, and followed to the interface along any field there. The spin–orbit shifts of Bi₂O₂Te are HSE06's own, on that build. They're how far the whole zone's edges move, against the mean potential, when the coupling is turned on. The spin–orbit shifts of NaBr are from r²SCAN in VASP.", "check_against_measurements": {"summary": "The valence offsets were compared with published measurements on 103 pairs, whatever face was measured, and the conduction offsets on 40, many of them derived from measured gaps. They were 0.91 and 0.93 eV off (root mean square). Half of the valence offsets were within 0.38 eV, but 19 missed by over 1 eV, and the worst by 3.9 eV. Sorted afterwards, those with a face that is said to be made neutral by a partly filled plane, or with a warning of a field, did no better than predicting no change, and those with a gap of over 6 eV were about 1.2 eV off. The work and the dipole are unchecked. About a fifth of the library was added after this comparison: most of its magnets, ordered alloys and semimetals, every crystal of over 24 atoms, and those with Pr, Nd or a noble gas.", "properties": {"valence offset": {"bar": "missed, with a mean error in a change of 0.92 eV, against a bar of 0.35 and 1.76 for predicting no change", "least_change_taken_as_resolved": "0.95 eV"}, "conduction offset": {"bar": "missed, with a mean error in a change of 0.70 eV, against a bar of 0.35 and 1.42 for predicting no change", "least_change_taken_as_resolved": "0.95 eV"}}}, "known_limit": "Our DFT code often warns that a k-mesh, which is shifted off Γ, lacks the crystal's symmetry. For 107 bulk crystals with that warning, the HSE06 gaps were within 0.1 eV of VASP's. Its effect on the slabs is untested.", "warnings": ["Nothing tests how far the two crystals would react in time, or whether this interface could be grown. Other faces, endings or oxygen contents can give very different values."], "caution": "Some of these results are doubtful; see the notes after them.", "substrate": {"formula": "NaBr", "space_group": "Fm-3m", "lattice_lengths_A": [5.89, 5.89, 5.89], "face": "(100)", "cells_in_the_ending": 1, "outer_planes_before_relaxing": "NaBr, NaBr at 2.9 Å", "on_the_relaxed_bare_face": "each element's outermost atom lies at a depth of 0.0 Å for Br and 0.1 Å for Na", "hse06_gap_eV": 5.34, "r2scan_rvv10_gap_without_spin_orbit_coupling_eV": 5.01, "spin_orbit_coupling_included": true, "bare_ionisation_energy_eV": 6.89, "bare_electron_affinity_eV": 1.55}, "film": {"formula": "Bi2O2Te", "space_group": "I4/mmm", "lattice_lengths_A": [3.98, 3.98, 12.696], "face": "(103)", "cells_in_the_ending": 1, "outer_planes_before_relaxing": "O, Bi₂Te at 0.7 Å, O at 1.4 Å, O at 2.9 Å", "on_the_relaxed_bare_face": "each element's outermost atom lies at a depth of 0.0 Å for O, 0.6 Å for Bi and 0.7 Å for Te", "note": "The lattice lengths are the unstrained crystal's, and the bare levels the strained film's.", "hse06_gap_eV": 0.1, "r2scan_rvv10_gap_without_spin_orbit_coupling_eV": 0.18, "spin_orbit_coupling_included": true, "bare_ionisation_energy_eV": 4.88, "bare_electron_affinity_eV": 4.79}, "fit": "2 cells of Bi₂O₂Te(103) on 4 of NaBr(100), with [010] along [011], in 69.4 Å² and 136 atoms; the film is strained by +4.7% and −4.4% in the plane and +0.2% along its normal", "values": {"valence_offset_eV": 2.2, "conduction_offset_eV": -3.04, "work_of_separation_J_per_m2": 0.5, "shortest_distance_across_A": 2.38, "interface_dipole_eV": 0.21, "alignment": "straddling (type I), with the lower conduction edge in Bi₂O₂Te and the higher valence edge in Bi₂O₂Te"}, "standard_errors": {}, "definitions": {"valence_offset_eV": "The film's valence edge less the substrate's.", "conduction_offset_eV": "The film's conduction edge less the substrate's.", "work_of_separation_J_per_m2": "The energy to part the interface into two relaxed slabs, with the film still strained.", "shortest_distance_across_A": "The shortest distance between an atom of the substrate and one of the film.", "interface_dipole_eV": "How far joining raises the film's levels against the substrate's, from where a common vacuum level puts them."}, "search": ["the learned potential PET-MAD, with D3's dispersion, relaxed 32 placings, and has a work of separation of 0.53 J/m² for this one", "NaBr ends, before relaxing and in one cell of its face, in NaBr, NaBr at 2.9 Å", "Bi₂O₂Te ends, before relaxing and in one cell of its face, in O, Bi₂Te at 0.7 Å, O at 1.4 Å, O at 2.9 Å"], "other_endings": [], "bonding": "shortest distance across 2.38 Å (O–Na, the film's atom first); contacts within 1.17 times their covalent radii and 0.7 Å of both atoms' shortest: O–Na 2.9 per nm² at 2.38 Å, Te–Na 2.9 per nm² at 3.26 Å", "structure": {"cell_A": [[4.165, 0.0, 0.0], [0.0, 16.66, 0.0], [0.0, 0.0, 56.0]], "symbols": "Na Br Na Br Na Br Na Br Na Br Na Br Na Br Na Br Na Br Na Br Na Br Na Br Na Br Na Br Na Br Na Br Na Br Na Br Na Br Na Br Na Br Na Br Na Br Na Br Na Br Na Br Na Br Na Br O Bi Te Bi O O Bi Te Bi O O Bi Te Bi O O Bi Te Bi O O Bi Te Bi O O Bi Te Bi O O Bi Te Bi O O Bi Te Bi O O Bi Te Bi O O Bi Te Bi O O Bi Te Bi O O Bi Te Bi O O Bi Te Bi O O Bi Te Bi O O Bi Te Bi O O Bi Te Bi O", "substrate_atoms": 56, "positions_from_the_learned_potential_A": [[0.0, 16.66, 7.28], [2.08, 2.08, 7.15], [2.09, 2.08, 10.15], [4.16, 16.66, 10.18], [0.0, 0.0, 13.12], [2.08, 2.08, 13.12], [2.08, 2.08, 16.06], [0.0, 0.0, 16.06], [0.0, 0.0, 19.01], [2.08, 2.08, 19.01], [2.11, 2.08, 21.92], [4.14, 16.65, 21.99], [3.99, 16.57, 24.91], [2.24, 2.11, 24.9], [0.0, 4.16, 7.28], [2.08, 6.24, 7.15], [2.09, 6.25, 10.15], [4.16, 4.16, 10.18], [0.0, 4.16, 13.12], [2.08, 6.25, 13.12], [2.08, 6.25, 16.06], [0.0, 4.16, 16.06], [0.0, 4.16, 19.01], [2.08, 6.25, 19.01], [2.15, 6.23, 21.91], [0.07, 4.15, 21.97], [0.32, 4.22, 24.94], [2.41, 6.21, 24.86], [0.0, 8.33, 7.28], [2.08, 10.41, 7.15], [2.09, 10.41, 10.15], [4.16, 8.33, 10.18], [4.16, 8.33, 13.12], [2.08, 10.41, 13.12], [2.08, 10.41, 16.06], [4.16, 8.33, 16.06], [0.0, 8.33, 19.01], [2.08, 10.41, 19.01], [2.07, 10.41, 21.92], [0.04, 8.32, 21.99], [0.19, 8.24, 24.91], [1.95, 10.44, 24.9], [0.0, 12.49, 7.28], [2.08, 14.57, 7.15], [2.09, 14.58, 10.15], [4.16, 12.49, 10.18], [0.0, 12.49, 13.12], [2.08, 14.58, 13.12], [2.08, 14.58, 16.06], [0.0, 12.49, 16.06], [0.0, 12.49, 19.01], [2.08, 14.58, 19.01], [2.03, 14.56, 21.91], [4.11, 12.48, 21.97], [3.87, 12.55, 24.93], [1.77, 14.54, 24.87], [3.08, 1.65, 48.85], [3.04, 3.74, 48.25], [1.03, 6.36, 48.22], [0.61, 0.68, 48.05], [1.01, 2.97, 47.48], [3.13, 4.09, 46.03], [3.14, 6.32, 45.52], [3.27, 0.65, 45.37], [1.03, 3.28, 45.23], [1.06, 5.49, 44.65], [3.15, 6.72, 43.18], [1.07, 0.6, 42.55], [3.15, 3.25, 42.47], [1.07, 5.87, 42.38], [3.15, 16.43, 41.76], [1.07, 1.0, 40.27], [1.07, 3.2, 39.65], [3.15, 5.86, 39.56], [3.15, 0.15, 39.47], [3.15, 2.37, 38.85], [1.07, 3.6, 37.37], [1.07, 5.81, 36.74], [1.07, 0.13, 36.66], [3.15, 2.76, 36.57], [3.15, 4.98, 35.94], [1.07, 6.21, 34.46], [3.15, 0.09, 33.83], [1.07, 2.74, 33.75], [3.15, 5.36, 33.66], [3.15, 7.59, 33.04], [3.13, 0.49, 31.58], [3.06, 2.7, 30.96], [1.17, 5.32, 30.8], [0.96, 16.31, 30.72], [1.01, 1.88, 30.2], [3.02, 3.03, 28.72], [2.6, 5.3, 28.06], [1.02, 7.96, 28.04], [1.0, 2.21, 27.95], [0.89, 4.31, 27.27], [1.0, 9.98, 48.85], [0.95, 12.07, 48.25], [3.11, 14.69, 48.22], [2.69, 9.01, 48.05], [3.09, 11.3, 47.48], [1.05, 12.42, 46.03], [1.06, 14.65, 45.52], [1.19, 8.98, 45.37], [3.12, 11.61, 45.23], [3.14, 13.82, 44.65], [1.07, 15.05, 43.18], [3.15, 8.93, 42.55], [1.07, 11.58, 42.47], [3.15, 14.2, 42.38], [1.07, 8.1, 41.76], [3.15, 9.33, 40.27], [3.15, 11.53, 39.65], [1.07, 14.19, 39.56], [1.07, 8.48, 39.47], [1.07, 10.7, 38.85], [3.15, 11.93, 37.37], [3.15, 14.14, 36.74], [3.15, 8.46, 36.66], [1.07, 11.08, 36.57], [1.07, 13.31, 35.94], [3.15, 14.54, 34.46], [1.07, 8.42, 33.83], [3.15, 11.07, 33.75], [1.07, 13.69, 33.66], [1.07, 15.92, 33.04], [1.09, 8.81, 31.58], [1.15, 11.03, 30.97], [3.05, 13.65, 30.8], [3.26, 7.98, 30.71], [3.2, 10.21, 30.21], [1.19, 11.36, 28.72], [1.6, 13.63, 28.06], [3.19, 16.29, 28.04], [3.22, 10.54, 27.95], [3.32, 12.64, 27.27]], "relaxed_positions_A": [[0.0, 16.66, 7.28], [2.08, 2.08, 7.15], [2.09, 2.08, 10.15], [4.16, 16.66, 10.18], [0.0, 0.0, 13.12], [2.08, 2.08, 13.12], [2.08, 2.08, 16.06], [0.0, 0.0, 16.06], [0.0, 0.0, 19.01], [2.08, 2.08, 19.01], [2.11, 2.08, 21.95], [4.14, 16.65, 21.95], [4.0, 16.57, 24.91], [2.23, 2.1, 24.9], [0.0, 4.16, 7.28], [2.08, 6.24, 7.15], [2.09, 6.25, 10.15], [4.16, 4.16, 10.18], [0.0, 4.16, 13.12], [2.08, 6.25, 13.12], [2.08, 6.25, 16.06], [0.0, 4.16, 16.06], [0.0, 4.16, 19.01], [2.08, 6.25, 19.01], [2.15, 6.23, 21.93], [0.07, 4.15, 21.94], [0.32, 4.23, 24.96], [2.4, 6.21, 24.83], [0.0, 8.33, 7.28], [2.08, 10.41, 7.15], [2.09, 10.41, 10.15], [4.16, 8.33, 10.18], [4.16, 8.33, 13.12], [2.08, 10.41, 13.12], [2.08, 10.41, 16.06], [4.16, 8.33, 16.06], [0.0, 8.33, 19.01], [2.08, 10.41, 19.01], [2.07, 10.41, 21.95], [0.04, 8.33, 21.95], [0.18, 8.24, 24.91], [1.95, 10.44, 24.9], [0.0, 12.49, 7.28], [2.08, 14.57, 7.15], [2.09, 14.58, 10.15], [4.16, 12.49, 10.18], [0.0, 12.49, 13.12], [2.08, 14.58, 13.12], [2.08, 14.58, 16.06], [0.0, 12.49, 16.06], [0.0, 12.49, 19.01], [2.08, 14.58, 19.01], [2.03, 14.56, 21.93], [4.11, 12.48, 21.95], [3.87, 12.56, 24.96], [1.78, 14.54, 24.83], [3.08, 1.66, 48.88], [3.03, 3.75, 48.28], [1.02, 6.37, 48.25], [0.6, 0.69, 48.08], [1.01, 2.98, 47.51], [3.12, 4.1, 46.06], [3.14, 6.33, 45.55], [3.26, 0.66, 45.41], [1.03, 3.29, 45.26], [1.06, 5.5, 44.68], [3.14, 6.73, 43.21], [1.06, 0.61, 42.58], [3.15, 3.26, 42.5], [1.06, 5.88, 42.41], [3.15, 16.44, 41.79], [1.06, 1.01, 40.31], [1.06, 3.21, 39.68], [3.15, 5.87, 39.59], [3.14, 0.16, 39.51], [3.15, 2.38, 38.88], [1.06, 3.61, 37.4], [1.06, 5.82, 36.77], [1.06, 0.14, 36.69], [3.14, 2.77, 36.6], [3.15, 4.99, 35.98], [1.06, 6.22, 34.5], [3.15, 0.1, 33.87], [1.06, 2.75, 33.78], [3.14, 5.37, 33.7], [3.15, 7.6, 33.07], [3.12, 0.48, 31.6], [3.05, 2.69, 30.98], [1.16, 5.32, 30.81], [0.94, 16.31, 30.75], [1.0, 1.88, 30.22], [3.01, 3.04, 28.74], [2.59, 5.29, 28.08], [1.04, 7.99, 28.04], [1.0, 2.2, 27.97], [0.9, 4.31, 27.27], [1.0, 9.99, 48.88], [0.95, 12.08, 48.28], [3.11, 14.7, 48.25], [2.68, 9.02, 48.08], [3.09, 11.31, 47.51], [1.04, 12.43, 46.06], [1.06, 14.66, 45.55], [1.18, 8.99, 45.41], [3.11, 11.62, 45.26], [3.14, 13.83, 44.68], [1.06, 15.06, 43.21], [3.15, 8.94, 42.58], [1.06, 11.59, 42.5], [3.14, 14.21, 42.41], [1.06, 8.11, 41.79], [3.14, 9.34, 40.31], [3.15, 11.54, 39.68], [1.06, 14.2, 39.59], [1.06, 8.49, 39.51], [1.06, 10.71, 38.88], [3.14, 11.94, 37.4], [3.15, 14.15, 36.77], [3.15, 8.47, 36.69], [1.06, 11.1, 36.6], [1.06, 13.32, 35.98], [3.14, 14.55, 34.5], [1.06, 8.43, 33.87], [3.15, 11.08, 33.78], [1.06, 13.7, 33.7], [1.06, 15.93, 33.07], [1.09, 8.81, 31.6], [1.16, 11.02, 30.98], [3.05, 13.65, 30.81], [3.27, 7.98, 30.75], [3.21, 10.2, 30.22], [1.2, 11.37, 28.73], [1.61, 13.62, 28.08], [3.16, 16.32, 28.04], [3.21, 10.53, 27.97], [3.31, 12.64, 27.27]], "largest_force_eV_per_A": 0.064}, "notes_on_the_results": {"warnings": ["Spin–orbit coupling may close or invert Bi₂O₂Te's gap, so its edges may be out by a few tenths of an eV.", "The comparison with measurements had no search of the whole zone, and took every spin–orbit shift from r²SCAN, so it doesn't test how the edges of Bi₂O₂Te are found here."]}, "run_times": ["structure search with the learned potential PET-MAD and D3 (136 atoms): 249 s on 16 vCPUs (AMD EPYC).", "r²SCAN+rVV10 potentials and edges of a bulk crystal in our DFT code, 2 runs (2 to 5 atoms): 4 to 5 s each on 16 vCPUs (AMD EPYC, Intel Xeon).", "HSE06 band edges of a bulk crystal in our DFT code, 2 runs (2 to 5 atoms): 5 to 6 s each on 16 vCPUs (AMD EPYC).", "r²SCAN+rVV10 relaxation of a slab in our DFT code, 3 runs (56 to 136 atoms): 83 to 349 s each on 16 vCPUs (Intel Xeon).", "r²SCAN+rVV10 single point of a slab in our DFT code, 3 runs (56 to 136 atoms): 57 to 223 s each on 16 vCPUs (AMD EPYC, Intel Xeon).", "HSE06 band edges of NaBr, at listed points and over the zone, in our DFT code (2 atoms): 8 s on 16 vCPUs (AMD EPYC).", "HSE06 band edges of Bi₂O₂Te, at listed points and over the zone, in our DFT code (5 atoms): 12 s on 16 vCPUs (AMD EPYC).", "HSE06 band edges of Bi₂O₂Te over the zone, without and with spin–orbit coupling, each started from r²SCAN, in our DFT code (5 atoms): 234 s on 16 vCPUs (Intel Xeon)."]}